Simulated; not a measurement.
{"material": "Cmcm Al₂TiO₅(010) on F-43m GaSb(110)", "family": "junctions of semiconductors and insulators", "design": {"substrate": "GaSb", "film": "Al2TiO5", "fit": 1}, "method": "One abrupt interface between two stoichiometric slabs in vacuum, at 0 K, with the film strained to the substrate. Indices are on the axes of each space group's standard setting. Each crystal was relaxed beforehand in r²SCAN+rVV10 in VASP. The learned potential PET-MAD ranked its faces and endings, and with D3 chose the arrangement, and but for magnetic metals and some other magnets set the film's thinning and inner displacements and each slab's far face, which DFT holds as they are. r²SCAN+rVV10 in our DFT code (PAW, 480 eV, dipole correction) relaxed up to 6 Å on each side of the interface, and the same atoms of each slab alone, for up to three pairs of endings. The values are those of the pair with the highest work of separation less the cost of its two cuts, which is the potential's less what the bare slabs gain in DFT. Band edges are those of the unstrained bulk crystals in HSE06, plus any spin–orbit shift from r²SCAN in VASP, lined up by the atoms' potentials in each slab's middle, and followed to the interface along any field there.", "check_against_measurements": {"summary": "The valence offsets were compared with published measurements on 103 pairs, whatever face was measured, and the conduction offsets on 40, many of them derived from measured gaps. They were 0.91 and 0.93 eV off (root mean square). Half of the valence offsets were within 0.38 eV, but 19 missed by over 1 eV, and the worst by 3.9 eV. Sorted afterwards, those with a face that is said to be made neutral by a partly filled plane, or with a warning of a field, did no better than predicting no change, and those with a gap of over 6 eV were about 1.2 eV off. The work and the dipole are unchecked. About a fifth of the library was added after this comparison: most of its magnets, ordered alloys and semimetals, every crystal of over 24 atoms, and those with Pr, Nd or a noble gas.", "properties": {"valence offset": {"bar": "missed, with a mean error in a change of 0.92 eV, against a bar of 0.35 and 1.76 for predicting no change", "least_change_taken_as_resolved": "0.95 eV"}, "conduction offset": {"bar": "missed, with a mean error in a change of 0.70 eV, against a bar of 0.35 and 1.42 for predicting no change", "least_change_taken_as_resolved": "0.95 eV"}}}, "known_limit": "Our DFT code often warns that a k-mesh, which is shifted off Γ, lacks the crystal's symmetry. For 107 bulk crystals with that warning, the HSE06 gaps were within 0.1 eV of VASP's. Its effect on the slabs is untested.", "warnings": ["Nothing tests how far the two crystals would react in time, or whether this interface could be grown. Other faces, endings or oxygen contents can give very different values."], "substrate": {"formula": "GaSb", "space_group": "F-43m", "lattice_lengths_A": [6.11, 6.11, 6.11], "face": "(110)", "cells_in_the_ending": 1, "outer_planes_before_relaxing": "GaSb, GaSb at 2.2 Å", "on_the_relaxed_bare_face": "each element's outermost atom lies at a depth of 0.0 Å for Sb and 0.8 Å for Ga", "hse06_gap_eV": 0.61, "r2scan_rvv10_gap_without_spin_orbit_coupling_eV": 0.49, "spin_orbit_coupling_included": true, "bare_ionisation_energy_eV": 4.55, "bare_electron_affinity_eV": 3.94}, "film": {"formula": "Al2TiO5", "space_group": "Cmcm", "lattice_lengths_A": [3.59, 9.327, 9.641], "face": "(010)", "cells_in_the_ending": 1, "outer_planes_before_relaxing": "O₂, Al₂ at 0.9 Å, TiO₂ at 1.3 Å, O₂ at 1.9 Å", "on_the_relaxed_bare_face": "each element's outermost atom lies at a depth of 0.0 Å for O, 1.0 Å for Al and 1.1 Å for Ti", "note": "The lattice lengths are the unstrained crystal's, and the bare levels the strained film's.", "hse06_gap_eV": 4.72, "r2scan_rvv10_gap_without_spin_orbit_coupling_eV": 3.43, "spin_orbit_coupling_included": false, "bare_ionisation_energy_eV": 9.08, "bare_electron_affinity_eV": 4.36}, "fit": "3 cells of Al₂TiO₅(010) on 4 of GaSb(110), with [100] along [1-1-1], in 105.6 Å² and 280 atoms; the film is strained by +3.5% and −1.8% in the plane and +0.0% along its normal", "values": {"valence_offset_eV": -4.13, "conduction_offset_eV": -0.02, "work_of_separation_J_per_m2": 0.44, "shortest_distance_across_A": 1.95, "interface_dipole_eV": 0.4, "alignment": "between types I and II, as the two conduction edges are nearly level"}, "standard_errors": {}, "definitions": {"valence_offset_eV": "The film's valence edge less the substrate's.", "conduction_offset_eV": "The film's conduction edge less the substrate's.", "work_of_separation_J_per_m2": "The energy to part the interface into two relaxed slabs, with the film still strained.", "shortest_distance_across_A": "The shortest distance between an atom of the substrate and one of the film.", "interface_dipole_eV": "How far joining raises the film's levels against the substrate's, from where a common vacuum level puts them."}, "search": ["the learned potential PET-MAD, with D3's dispersion, relaxed 32 placings, and has a work of separation of 0.63 J/m² for this one", "GaSb ends, before relaxing and in one cell of its face, in GaSb, GaSb at 2.2 Å", "Al₂TiO₅ ends, before relaxing and in one cell of its face, in O₂, Al₂ at 0.9 Å, TiO₂ at 1.3 Å, O₂ at 1.9 Å"], "other_endings": [], "bonding": "shortest distance across 1.95 Å (O–Ga, the film's atom first); contacts within 1.17 times their covalent radii and 0.7 Å of both atoms' shortest: O–Ga 1.9 per nm² at 1.95–1.97 Å, O–Sb 0.9 per nm² at 2.11 Å, Al–Ga 0.9 per nm² at 2.70 Å, Al–Sb 2.8 per nm² at 2.73–2.94 Å", "structure": {"cell_A": [[8.64, 6.11, 0.0], [-8.64, 6.11, 0.0], [0.0, 0.0, 56.0]], "symbols": "Ga Sb Ga Sb Ga Sb Ga Sb Ga Sb Ga Sb Ga Sb Ga Sb Ga Sb Ga Sb Ga Sb Ga Sb Ga Sb Ga Sb Ga Sb Ga Sb Ga Sb Ga Sb Ga Sb Ga Sb Ga Sb Ga Sb Ga Sb Ga Sb Ga Sb Ga Sb Ga Sb Ga Sb Ga Sb Ga Sb Ga Sb Ga Sb Ga Sb Ga Sb Ga Sb Ga Sb Ga Sb Ga Sb Ga Sb Ga Sb Ga Sb Ga Sb Ga Sb Ga Sb O O Al Al Ti O O O O O O Ti Al Al O O O O Al Al Ti O O O O O O Ti Al Al O O O O Al Al Ti O O O O O O Ti Al Al O O O O Al Al Ti O O O O O O Ti Al Al O O O O Al Al Ti O O O O O O Ti Al Al O O O O Al Al Ti O O O O O O Ti Al Al O O O O Al Al Ti O O O O O O Ti Al Al O O O O Al Al Ti O O O O O O Ti Al Al O O O O Al Al Ti O O O O O O Ti Al Al O O O O Al Al Ti O O O O O O Ti Al Al O O O O Al Al Ti O O O O O O Ti Al Al O O O O Al Al Ti O O O O O O Ti Al Al O O", "substrate_atoms": 88, "positions_from_the_learned_potential_A": [[-0.01, 6.57, 8.05], [-2.17, 7.85, 7.27], [-2.16, 9.14, 9.6], [0.0, 10.68, 9.73], [-4.32, 6.12, 11.88], [-2.16, 7.66, 11.84], [-2.16, 9.16, 14.02], [4.32, 4.58, 14.02], [-4.32, 6.11, 16.18], [-2.16, 7.64, 16.18], [-2.16, 9.16, 18.34], [4.32, 4.58, 18.34], [-4.32, 6.11, 20.5], [-2.16, 7.64, 20.5], [-2.16, 9.16, 22.66], [4.32, 4.58, 22.66], [-4.35, 6.1, 24.83], [-2.17, 7.62, 24.82], [-2.14, 9.18, 26.97], [4.38, 4.57, 26.91], [-4.31, 6.13, 29.0], [-1.97, 7.35, 28.9], [-4.33, 6.57, 8.05], [2.15, 1.74, 7.27], [2.16, 3.03, 9.6], [4.32, 4.57, 9.73], [0.0, 0.01, 11.88], [2.16, 1.55, 11.84], [2.16, 3.05, 14.02], [-0.0, 4.58, 14.02], [0.0, 0.0, 16.18], [2.16, 1.53, 16.18], [2.16, 3.05, 18.34], [-0.0, 4.58, 18.34], [0.0, 0.0, 20.5], [-6.48, 7.64, 20.5], [2.16, 3.05, 22.66], [-0.0, 4.58, 22.66], [-0.01, 12.17, 24.86], [2.14, 1.52, 24.83], [2.15, 3.21, 26.87], [-0.01, 4.65, 26.98], [-0.26, 0.27, 28.98], [-6.51, 7.54, 28.81], [4.31, 6.57, 8.05], [2.15, 7.85, 7.27], [2.16, 9.14, 9.6], [-4.32, 4.57, 9.73], [0.0, 6.12, 11.88], [2.16, 7.66, 11.84], [2.16, 9.16, 14.02], [-0.0, 10.69, 14.02], [0.0, 6.11, 16.18], [2.16, 7.64, 16.18], [2.16, 9.16, 18.34], [-0.0, 10.69, 18.34], [0.0, 6.11, 20.5], [2.16, 7.64, 20.5], [2.16, 9.16, 22.66], [-0.0, 10.69, 22.66], [0.02, 6.14, 24.8], [2.15, 7.67, 24.84], [2.14, 9.06, 27.11], [0.0, 10.67, 27.07], [0.09, 5.65, 29.44], [2.1, 7.46, 29.21], [-0.01, 0.46, 8.05], [-2.17, 1.74, 7.27], [-2.16, 3.03, 9.6], [0.0, 4.57, 9.73], [4.32, 6.12, 11.88], [-2.16, 1.55, 11.84], [-2.16, 3.05, 14.02], [-4.32, 4.58, 14.02], [4.32, 6.11, 16.18], [-2.16, 1.53, 16.18], [-2.16, 3.05, 18.34], [-4.32, 4.58, 18.34], [4.32, 6.11, 20.5], [6.48, 7.64, 20.5], [-2.16, 3.05, 22.66], [-4.32, 4.58, 22.66], [4.31, 6.14, 24.78], [6.5, 7.62, 24.79], [-2.13, 3.13, 26.84], [-4.36, 4.51, 26.95], [4.39, 6.47, 28.65], [-2.27, 1.93, 29.14], [1.15, 3.69, 48.72], [-0.52, 6.04, 48.73], [-4.23, 5.19, 47.7], [1.98, 2.51, 47.69], [3.19, 6.9, 47.71], [3.62, 3.25, 47.51], [-3.0, 6.5, 47.53], [-2.58, 8.96, 46.93], [1.75, 5.89, 46.75], [1.39, 3.34, 46.16], [-0.77, 6.4, 46.17], [-4.01, 7.92, 46.15], [0.69, 7.39, 45.77], [2.82, 4.38, 45.76], [3.85, 2.92, 44.92], [-3.22, 6.81, 44.92], [2.52, 4.81, 44.05], [0.99, 6.96, 44.05], [-2.87, 6.32, 43.18], [3.5, 3.42, 43.18], [1.75, 5.89, 42.8], [5.02, 4.32, 42.72], [-1.52, 7.46, 42.72], [-4.01, 7.93, 42.26], [3.19, 6.91, 42.04], [2.81, 4.4, 41.58], [0.7, 7.38, 41.58], [-2.57, 8.94, 41.5], [2.06, 8.51, 41.12], [4.33, 5.3, 41.12], [5.29, 3.9, 40.22], [-1.79, 7.87, 40.22], [1.1, 3.8, 39.42], [-0.46, 5.94, 39.42], [-4.31, 5.3, 38.52], [2.06, 2.4, 38.51], [3.19, 6.9, 38.13], [3.58, 3.3, 38.06], [-2.96, 6.44, 38.06], [-2.57, 8.95, 37.6], [1.75, 5.89, 37.37], [1.37, 3.38, 36.92], [-0.74, 6.36, 36.92], [-4.01, 7.92, 36.84], [0.62, 7.49, 36.46], [2.89, 4.28, 36.46], [3.83, 2.88, 35.58], [-3.24, 6.85, 35.55], [2.5, 4.72, 34.68], [1.05, 7.02, 34.74], [-2.88, 6.4, 33.84], [3.53, 3.33, 33.91], [1.76, 5.89, 33.5], [4.94, 4.34, 33.43], [-1.49, 7.49, 33.36], [-4.03, 7.93, 32.91], [0.19, 5.07, 32.84], [2.65, 4.48, 32.0], [0.75, 7.46, 32.22], [-2.65, 9.08, 32.05], [1.89, 8.74, 31.61], [4.3, 5.28, 31.95], [5.15, 4.03, 30.91], [-1.78, 7.87, 30.88], [-1.73, 1.65, 48.72], [-3.4, 4.01, 48.73], [1.53, 9.26, 47.7], [7.74, 6.58, 47.69], [0.31, 4.87, 47.71], [0.74, 1.21, 47.51], [-5.88, 4.47, 47.53], [-5.46, 6.92, 46.93], [-1.13, 3.85, 46.75], [-1.49, 1.3, 46.16], [-3.65, 4.36, 46.17], [-6.89, 5.89, 46.15], [-2.19, 5.35, 45.77], [-0.06, 2.34, 45.76], [0.97, 0.89, 44.92], [-6.1, 4.77, 44.92], [-0.36, 2.77, 44.05], [-1.89, 4.93, 44.05], [-5.75, 4.28, 43.18], [0.62, 1.38, 43.18], [-1.13, 3.85, 42.8], [2.14, 2.28, 42.72], [-4.4, 5.42, 42.72], [-6.89, 5.89, 42.26], [0.31, 4.87, 42.04], [-0.07, 2.36, 41.58], [-2.18, 5.34, 41.58], [-5.45, 6.91, 41.5], [-0.82, 6.48, 41.12], [1.45, 3.26, 41.12], [2.41, 1.87, 40.22], [-4.67, 5.83, 40.22], [-1.78, 1.76, 39.42], [-3.34, 3.9, 39.42], [1.45, 9.37, 38.52], [7.82, 6.48, 38.51], [0.31, 4.87, 38.13], [0.7, 1.26, 38.06], [-5.84, 4.4, 38.06], [-5.45, 6.91, 37.6], [-1.13, 3.85, 37.37], [-1.51, 1.34, 36.92], [-3.62, 4.32, 36.92], [-6.89, 5.89, 36.84], [-2.26, 5.46, 36.46], [0.01, 2.24, 36.46], [1.0, 0.88, 35.57], [-6.13, 4.8, 35.56], [-0.31, 2.76, 34.68], [-1.95, 4.96, 34.71], [-5.83, 4.29, 33.87], [0.67, 1.33, 33.9], [-1.13, 3.89, 33.5], [2.14, 2.29, 33.33], [-4.44, 5.42, 33.39], [-6.91, 5.96, 32.93], [-2.64, 2.9, 32.67], [-0.13, 2.58, 32.02], [-2.23, 5.37, 32.17], [-5.42, 6.84, 32.15], [-0.8, 6.49, 31.85], [1.52, 3.15, 31.82], [2.4, 1.89, 30.84], [-4.61, 5.67, 30.86], [4.03, 5.72, 48.72], [2.36, 8.08, 48.73], [-1.35, 7.22, 47.7], [4.86, 4.54, 47.69], [-2.57, 2.83, 47.71], [6.5, 5.28, 47.51], [-0.12, 8.54, 47.53], [0.3, 10.99, 46.93], [4.63, 7.93, 46.75], [4.27, 5.38, 46.16], [2.11, 8.44, 46.17], [-1.13, 9.96, 46.15], [3.57, 9.43, 45.77], [5.7, 6.41, 45.76], [6.73, 4.96, 44.92], [-0.34, 8.84, 44.92], [5.4, 6.84, 44.05], [3.87, 9.0, 44.05], [0.01, 8.35, 43.18], [6.38, 5.46, 43.18], [4.63, 7.92, 42.8], [7.9, 6.36, 42.72], [1.36, 9.49, 42.72], [-1.13, 9.97, 42.26], [-2.57, 2.83, 42.04], [5.69, 6.44, 41.58], [3.58, 9.41, 41.58], [0.31, 10.98, 41.5], [-3.7, 4.44, 41.12], [-1.43, 1.23, 41.12], [8.17, 5.94, 40.22], [1.09, 9.91, 40.22], [3.98, 5.84, 39.42], [2.42, 7.98, 39.42], [-1.43, 7.33, 38.52], [4.94, 4.44, 38.51], [-2.57, 2.83, 38.13], [6.46, 5.34, 38.06], [-0.08, 8.48, 38.06], [0.31, 10.98, 37.6], [4.63, 7.92, 37.37], [4.25, 5.42, 36.92], [2.14, 8.39, 36.92], [-1.13, 9.96, 36.84], [3.5, 9.53, 36.46], [5.77, 6.32, 36.46], [6.76, 4.96, 35.54], [-0.36, 8.87, 35.55], [5.43, 6.85, 34.71], [3.8, 9.02, 34.69], [0.05, 8.33, 33.87], [6.42, 5.45, 33.83], [4.61, 7.9, 33.49], [7.88, 6.5, 33.35], [1.26, 9.6, 33.36], [-1.28, 10.16, 32.82], [3.32, 6.71, 32.76], [5.69, 6.46, 32.17], [3.51, 9.38, 32.16], [0.27, 11.04, 32.11], [-3.74, 4.42, 31.97], [-1.43, 1.3, 31.82], [8.19, 6.16, 30.87], [1.0, 10.08, 30.84]], "relaxed_positions_A": [[-0.01, 6.57, 8.05], [-2.17, 7.85, 7.27], [-2.16, 9.14, 9.6], [0.0, 10.68, 9.73], [-4.32, 6.12, 11.88], [-2.16, 7.66, 11.84], [-2.16, 9.16, 14.02], [4.32, 4.58, 14.02], [-4.32, 6.11, 16.18], [-2.16, 7.64, 16.18], [-2.16, 9.16, 18.34], [4.32, 4.58, 18.34], [-4.32, 6.11, 20.5], [-2.16, 7.64, 20.5], [-2.16, 9.16, 22.66], [4.32, 4.58, 22.66], [-4.36, 6.1, 24.83], [-2.21, 7.65, 24.85], [-2.16, 9.16, 27.06], [4.3, 4.52, 26.87], [-4.69, 6.38, 29.14], [-2.15, 7.26, 28.93], [-4.33, 6.57, 8.05], [2.15, 1.74, 7.27], [2.16, 3.03, 9.6], [4.32, 4.57, 9.73], [0.0, 0.01, 11.88], [2.16, 1.55, 11.84], [2.16, 3.05, 14.02], [0.0, 4.58, 14.02], [0.0, 0.0, 16.18], [2.16, 1.53, 16.18], [2.16, 3.05, 18.34], [0.0, 4.58, 18.34], [0.0, 0.0, 20.5], [-6.48, 7.64, 20.5], [2.16, 3.05, 22.66], [0.0, 4.58, 22.66], [-0.06, 12.16, 24.89], [2.11, 1.47, 24.73], [2.05, 3.13, 26.71], [-0.05, 4.66, 26.95], [-0.26, 0.34, 29.0], [-6.83, 8.02, 28.96], [4.31, 6.57, 8.05], [2.15, 7.85, 7.27], [2.16, 9.14, 9.6], [-4.32, 4.57, 9.73], [0.0, 6.12, 11.88], [2.16, 7.66, 11.84], [2.16, 9.16, 14.02], [0.0, 10.69, 14.02], [0.0, 6.11, 16.18], [2.16, 7.64, 16.18], [2.16, 9.16, 18.34], [0.0, 10.69, 18.34], [0.0, 6.11, 20.5], [2.16, 7.64, 20.5], [2.16, 9.16, 22.66], [0.0, 10.69, 22.66], [-0.04, 6.16, 24.8], [2.12, 7.68, 24.85], [2.13, 9.11, 27.1], [-0.04, 10.68, 27.13], [0.04, 5.65, 29.43], [2.06, 7.47, 29.21], [-0.01, 0.46, 8.05], [-2.17, 1.74, 7.27], [-2.16, 3.03, 9.6], [0.0, 4.57, 9.73], [4.32, 6.12, 11.88], [-2.16, 1.55, 11.84], [-2.16, 3.05, 14.02], [-4.32, 4.58, 14.02], [4.32, 6.11, 16.18], [-2.16, 1.53, 16.18], [-2.16, 3.05, 18.34], [-4.32, 4.58, 18.34], [4.32, 6.11, 20.5], [6.48, 7.64, 20.5], [-2.16, 3.05, 22.66], [-4.32, 4.58, 22.66], [4.3, 6.15, 24.78], [6.46, 7.66, 24.84], [-2.24, 3.2, 26.91], [-4.44, 4.66, 27.05], [4.32, 6.43, 28.6], [-2.37, 1.91, 29.21], [1.21, 3.64, 48.77], [-0.46, 6.0, 48.78], [-4.17, 5.14, 47.75], [2.05, 2.46, 47.74], [3.26, 6.86, 47.76], [3.68, 3.2, 47.56], [-2.94, 6.46, 47.57], [-2.51, 8.91, 46.98], [1.81, 5.84, 46.8], [1.45, 3.29, 46.21], [-0.71, 6.35, 46.22], [-3.95, 7.88, 46.2], [0.75, 7.34, 45.81], [2.88, 4.33, 45.81], [3.91, 2.88, 44.97], [-3.16, 6.76, 44.97], [2.58, 4.76, 44.1], [1.05, 6.92, 44.1], [-2.8, 6.27, 43.23], [3.56, 3.38, 43.22], [1.82, 5.84, 42.84], [5.09, 4.27, 42.77], [-1.45, 7.41, 42.77], [-3.95, 7.88, 42.31], [3.26, 6.86, 42.08], [2.87, 4.35, 41.63], [0.76, 7.33, 41.63], [-2.5, 8.9, 41.55], [2.12, 8.47, 41.17], [4.39, 5.25, 41.17], [5.36, 3.86, 40.27], [-1.72, 7.82, 40.27], [1.16, 3.75, 39.47], [-0.4, 5.9, 39.46], [-4.24, 5.25, 38.56], [2.12, 2.36, 38.56], [3.26, 6.86, 38.18], [3.65, 3.25, 38.11], [-2.89, 6.39, 38.1], [-2.51, 8.9, 37.65], [1.82, 5.84, 37.42], [1.43, 3.34, 36.97], [-0.68, 6.31, 36.97], [-3.94, 7.88, 36.89], [0.68, 7.45, 36.51], [2.95, 4.23, 36.51], [3.91, 2.85, 35.65], [-3.16, 6.81, 35.62], [2.54, 4.7, 34.78], [1.13, 6.97, 34.81], [-2.78, 6.36, 33.89], [3.55, 3.32, 33.97], [1.81, 5.84, 33.51], [4.97, 4.31, 33.51], [-1.35, 7.4, 33.43], [-3.83, 7.82, 33.11], [0.22, 5.05, 32.88], [2.69, 4.42, 32.14], [0.85, 7.39, 32.26], [-2.59, 9.0, 32.11], [1.96, 8.69, 31.65], [4.35, 5.22, 32.03], [5.21, 3.99, 31.0], [-1.74, 7.82, 30.92], [-1.67, 1.61, 48.77], [-3.34, 3.96, 48.78], [1.59, 9.22, 47.75], [7.81, 6.53, 47.74], [0.38, 4.82, 47.76], [0.8, 1.16, 47.56], [-5.82, 4.42, 47.57], [-5.39, 6.87, 46.98], [-1.07, 3.81, 46.8], [-1.43, 1.26, 46.21], [-3.59, 4.32, 46.22], [-6.83, 5.84, 46.2], [-2.13, 5.31, 45.81], [0.0, 2.3, 45.81], [1.03, 0.84, 44.97], [-6.04, 4.73, 44.97], [-0.3, 2.73, 44.1], [-1.83, 4.88, 44.1], [-5.68, 4.23, 43.23], [0.68, 1.34, 43.22], [-1.06, 3.8, 42.84], [2.21, 2.24, 42.77], [-4.33, 5.38, 42.77], [-6.83, 5.85, 42.31], [0.38, 4.82, 42.08], [-0.01, 2.32, 41.63], [-2.12, 5.29, 41.63], [-5.38, 6.86, 41.55], [-0.76, 6.43, 41.17], [1.51, 3.22, 41.17], [2.48, 1.82, 40.27], [-4.6, 5.79, 40.27], [-1.72, 1.72, 39.47], [-3.28, 3.86, 39.46], [1.52, 9.32, 38.56], [7.88, 6.43, 38.56], [0.38, 4.82, 38.18], [0.77, 1.22, 38.11], [-5.77, 4.36, 38.1], [-5.39, 6.86, 37.65], [-1.06, 3.81, 37.42], [-1.45, 1.3, 36.97], [-3.56, 4.27, 36.97], [-6.82, 5.84, 36.89], [-2.2, 5.41, 36.51], [0.07, 2.2, 36.51], [1.05, 0.82, 35.62], [-6.07, 4.75, 35.62], [-0.26, 2.74, 34.77], [-1.86, 4.91, 34.79], [-5.76, 4.21, 33.92], [0.72, 1.34, 33.91], [-1.04, 3.86, 33.53], [2.23, 2.23, 33.45], [-4.32, 5.29, 33.5], [-6.86, 5.9, 32.99], [-2.53, 2.82, 32.73], [0.05, 2.44, 32.18], [-2.16, 5.31, 32.24], [-5.28, 6.76, 32.32], [-0.74, 6.46, 31.88], [1.73, 2.97, 31.69], [3.09, 1.91, 31.15], [-4.59, 5.58, 30.94], [4.09, 5.68, 48.77], [2.42, 8.04, 48.78], [-1.29, 7.18, 47.75], [4.93, 4.5, 47.74], [-2.5, 2.78, 47.76], [6.56, 5.24, 47.56], [-0.06, 8.49, 47.57], [0.37, 10.95, 46.98], [4.69, 7.88, 46.8], [4.34, 5.33, 46.21], [2.17, 8.39, 46.22], [-1.07, 9.91, 46.2], [3.63, 9.38, 45.81], [5.76, 6.37, 45.81], [6.79, 4.92, 44.97], [-0.28, 8.8, 44.97], [5.46, 6.8, 44.1], [3.94, 8.95, 44.1], [0.08, 8.31, 43.23], [6.44, 5.41, 43.22], [4.7, 7.88, 42.84], [7.97, 6.31, 42.77], [1.43, 9.45, 42.77], [-1.07, 9.92, 42.31], [-2.5, 2.79, 42.08], [5.75, 6.39, 41.63], [3.65, 9.37, 41.63], [0.38, 10.93, 41.55], [-3.64, 4.39, 41.17], [-1.37, 1.18, 41.17], [8.24, 5.9, 40.27], [1.16, 9.86, 40.27], [4.04, 5.79, 39.47], [2.48, 7.93, 39.46], [-1.36, 7.29, 38.56], [5.0, 4.39, 38.56], [-2.5, 2.79, 38.18], [6.53, 5.29, 38.11], [-0.01, 8.43, 38.1], [0.37, 10.94, 37.65], [4.7, 7.88, 37.42], [4.31, 5.37, 36.97], [2.2, 8.35, 36.97], [-1.06, 9.92, 36.89], [3.56, 9.49, 36.51], [5.83, 6.27, 36.51], [6.82, 4.9, 35.6], [-0.3, 8.83, 35.61], [5.48, 6.8, 34.79], [3.87, 8.94, 34.77], [0.14, 8.27, 33.91], [6.47, 5.4, 33.87], [4.68, 7.84, 33.52], [7.92, 6.46, 33.44], [1.34, 9.53, 33.42], [-1.22, 10.1, 32.89], [3.38, 6.67, 32.81], [5.74, 6.41, 32.25], [3.6, 9.29, 32.23], [0.32, 11.01, 32.14], [-3.68, 4.38, 31.98], [-1.36, 1.25, 31.89], [8.22, 6.11, 30.91], [1.05, 10.03, 30.9]], "largest_force_eV_per_A": 0.024}, "run_times": ["structure search with the learned potential PET-MAD and D3 (280 atoms): 901 s on 16 vCPUs (AMD EPYC).", "r²SCAN+rVV10 potentials and edges of a bulk crystal in our DFT code, 2 runs (2 to 16 atoms): 4 to 7 s each on 16 vCPUs (AMD EPYC).", "HSE06 band edges of a bulk crystal in our DFT code, 2 runs (2 to 16 atoms): 8 to 11 s each on 16 vCPUs (AMD EPYC).", "r²SCAN+rVV10 relaxation of a slab in our DFT code, 3 runs (88 to 280 atoms): 62 to 3,926 s each on 16 vCPUs (AMD EPYC, Intel Xeon).", "r²SCAN+rVV10 single point of a slab in our DFT code, 3 runs (88 to 280 atoms): 64 to 290 s each on 16 vCPUs (AMD EPYC)."]}